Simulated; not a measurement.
{"material": "P-4m2 Si₃Ge(110) [diamond structure (100)] on P4/nmm LaCuOSe(102)", "family": "junctions of semiconductors and insulators", "design": {"substrate": "LaCuOSe", "film": "Si3Ge", "fit": 1}, "method": "One abrupt interface between two stoichiometric slabs in vacuum, at 0 K, with the film strained to the substrate. Indices are on the axes of each space group's standard setting. Each crystal was relaxed beforehand in r²SCAN+rVV10 in VASP. The learned potential PET-MAD ranked its faces and endings, and with D3 chose the arrangement, and but for magnetic metals and some other magnets set the film's thinning and inner displacements and each slab's far face, which DFT holds as they are. r²SCAN+rVV10 in our DFT code (PAW, 480 eV, dipole correction) relaxed up to 6 Å on each side of the interface, and the same atoms of each slab alone, for up to three pairs of endings. The values are those of the pair with the highest work of separation less the cost of its two cuts, which is the potential's less what the bare slabs gain in DFT. Band edges are those of the unstrained bulk crystals in HSE06, plus any spin–orbit shift from r²SCAN in VASP, lined up by the atoms' potentials in each slab's middle, and followed to the interface along any field there.", "check_against_measurements": {"summary": "The valence offsets were compared with published measurements on 103 pairs, whatever face was measured, and the conduction offsets on 40, many of them derived from measured gaps. They were 0.91 and 0.93 eV off (root mean square). Half of the valence offsets were within 0.38 eV, but 19 missed by over 1 eV, and the worst by 3.9 eV. Sorted afterwards, those with a face that is said to be made neutral by a partly filled plane, or with a warning of a field, did no better than predicting no change, and those with a gap of over 6 eV were about 1.2 eV off. The work and the dipole are unchecked. About a fifth of the library was added after this comparison: most of its magnets, ordered alloys and semimetals, every crystal of over 24 atoms, and those with Pr, Nd or a noble gas.", "properties": {"valence offset": {"bar": "missed, with a mean error in a change of 0.92 eV, against a bar of 0.35 and 1.76 for predicting no change", "least_change_taken_as_resolved": "0.95 eV"}, "conduction offset": {"bar": "missed, with a mean error in a change of 0.70 eV, against a bar of 0.35 and 1.42 for predicting no change", "least_change_taken_as_resolved": "0.95 eV"}}}, "warnings": ["Under this face, Si₃Ge's ordered cell has planes with unlike shares of Si and Ge, where a random alloy's are alike. So its bare levels and the values belong to this ordering and ending, and needn't be the alloy's.", "Si₃Ge is a small ordered cell, which stands for a crystal whose mixed atoms are usually disordered. Its gap and band edges may differ from a random one's by a few tenths of an eV.", "Nothing tests how far the two crystals would react in time, or whether this interface could be grown. Other faces, endings or oxygen contents can give very different values."], "caution": "Some of these results are doubtful; see the notes after them.", "substrate": {"formula": "LaCuOSe", "space_group": "P4/nmm", "lattice_lengths_A": [4.043, 4.043, 8.748], "face": "(102)", "cells_in_the_ending": 1, "outer_planes_before_relaxing": "CuO, LaSe at 0.6 Å, LaSe at 0.9 Å, CuO at 1.5 Å", "on_the_relaxed_bare_face": "each element's outermost atom lies at a depth of 0.0 Å for O, 0.4 Å for Se, 0.6 Å for Cu and 0.7 Å for La", "hse06_gap_eV": 2.62, "r2scan_rvv10_gap_without_spin_orbit_coupling_eV": 1.82, "spin_orbit_coupling_included": true, "bare_ionisation_energy_eV": 4.49, "bare_electron_affinity_eV": 1.86}, "film": {"formula": "Si3Ge", "space_group": "P-4m2", "lattice_lengths_A": [3.868, 3.868, 5.496], "face": "(110)", "cells_in_the_ending": 1, "outer_planes_before_relaxing": "Si, SiGe at 1.4 Å, Si₂ at 2.7 Å (the cut goes through a plane of Si₂, and leaves it partly filled, with Si)", "on_the_relaxed_bare_face": "each element's outermost atom lies at a depth of 0.0 Å for Ge and 0.2 Å for Si", "note": "The lattice lengths are the unstrained crystal's, and the bare levels the strained film's.", "hse06_gap_eV": 0.82, "r2scan_rvv10_gap_without_spin_orbit_coupling_eV": 0.47, "spin_orbit_coupling_included": true, "bare_ionisation_energy_eV": 5.13, "bare_electron_affinity_eV": 4.3}, "fit": "3 cells of Si₃Ge(110) on 2 of LaCuOSe(102), with [1-1-1] along [010], in 96.3 Å² and 232 atoms; the film is strained by +4.3% and +2.4% in the plane and −3.0% along its normal", "values": {"valence_offset_eV": 0.87, "conduction_offset_eV": -0.93, "work_of_separation_J_per_m2": 0.91, "shortest_distance_across_A": 1.68, "interface_dipole_eV": 1.51, "alignment": "straddling (type I), with the lower conduction edge in Si₃Ge and the higher valence edge in Si₃Ge"}, "standard_errors": {}, "definitions": {"valence_offset_eV": "The film's valence edge less the substrate's.", "conduction_offset_eV": "The film's conduction edge less the substrate's.", "work_of_separation_J_per_m2": "The energy to part the interface into two relaxed slabs, with the film still strained.", "shortest_distance_across_A": "The shortest distance between an atom of the substrate and one of the film.", "interface_dipole_eV": "How far joining raises the film's levels against the substrate's, from where a common vacuum level puts them."}, "search": ["the learned potential PET-MAD, with D3's dispersion, relaxed 32 placings, and has a work of separation of 1.13 J/m² for this one", "LaCuOSe ends, before relaxing and in one cell of its face, in CuO, LaSe at 0.6 Å, LaSe at 0.9 Å, CuO at 1.5 Å", "Si₃Ge ends, before relaxing and in one cell of its face, in Si, SiGe at 1.4 Å, Si₂ at 2.7 Å (the cut goes through a plane of Si₂, and leaves it partly filled, with Si)", "Si₃Ge's indices are on its ordered cell's axes, and its (110) is the (100) face of its parent diamond structure", "the far face of Si₃Ge, away from the interface, is capped with hydrogen, which the count of atoms includes"], "other_endings": [], "bonding": "shortest distance across 1.68 Å (Si–O, the film's atom first); contacts within 1.17 times their covalent radii and 0.7 Å of both atoms' shortest: Si–O 2.1 per nm² at 1.68–1.70 Å, Si–Cu 2.1 per nm² at 2.28–2.34 Å, Ge–Cu 1.0 per nm² at 2.40 Å, Si–Se 1.0 per nm² at 2.60 Å, Ge–La 2.1 per nm² at 3.12–3.29 Å, Si–La 3.1 per nm² at 3.14–3.58 Å", "structure": {"cell_A": [[-8.085, 0.0, 0.0], [-4.043, -11.912, 0.0], [0.0, 0.0, 60.48]], "symbols": "Cu O Se La La Se Cu O Cu O Se La La Se Cu O Cu O Se La La Se Cu O Cu O Se La La Se Cu O Cu O Se La La Se Cu O Cu O Se La La Se Cu O Cu O Se La La Se Cu O Cu O Se La La Se Cu O Cu O Se La La Se Cu O Cu O Se La La Se Cu O Cu O Se La La Se Cu O Cu O Se La La Se Cu O Cu O Se La La Se Cu O Cu O Se La La Se Cu O Si Ge Si Si Si Ge Si Si Si Ge Si Si Si Ge Si Si Si Ge Si Si Si Ge Si Si Si Ge Si Si Si Ge Si Si Si Ge Si Si H H H H Si Ge Si Si Si Ge Si Si Si Ge Si Si Si Ge Si Si Si Ge Si Si Si Ge Si Si Si Ge Si Si Si Ge Si Si Si Ge Si Si H H H H Si Ge Si Si Si Ge Si Si Si Ge Si Si Si Ge Si Si Si Ge Si Si Si Ge Si Si Si Ge Si Si Si Ge Si Si Si Ge Si Si H H H H", "substrate_atoms": 112, "positions_from_the_learned_potential_A": [[-8.08, -4.4, 8.28], [-8.09, -10.51, 7.77], [-8.09, -2.02, 8.12], [-8.09, -8.29, 8.44], [-6.07, -11.42, 8.52], [-6.06, -5.68, 8.52], [-6.06, -3.04, 9.21], [-6.06, -9.17, 9.21], [-8.08, -1.85, 10.59], [-8.09, -7.81, 10.69], [-8.08, -11.3, 11.15], [-8.09, -5.5, 11.32], [-6.07, -8.7, 11.56], [-6.06, -2.91, 11.67], [-6.06, -0.47, 12.13], [-6.06, -6.42, 12.15], [-8.09, -10.98, 13.62], [-8.09, -5.02, 13.62], [-8.09, -8.52, 14.11], [-8.09, -2.74, 14.27], [-6.06, -5.93, 14.46], [-6.06, -0.14, 14.62], [-6.06, -9.6, 15.11], [-6.06, -3.65, 15.11], [-8.09, -8.23, 16.59], [-8.09, -2.28, 16.59], [-8.09, -5.78, 17.08], [-8.09, -11.91, 17.24], [-6.06, -3.18, 17.43], [-6.06, -9.31, 17.59], [-6.06, -6.86, 18.08], [-6.06, -0.9, 18.08], [-8.09, -5.49, 19.56], [-8.09, -11.44, 19.56], [-8.09, -3.04, 20.05], [-8.09, -9.16, 20.21], [-6.06, -0.44, 20.4], [-6.06, -6.57, 20.56], [-6.06, -4.12, 21.05], [-6.06, -10.07, 21.05], [-8.05, -2.79, 22.51], [-8.07, -8.64, 22.49], [-8.07, -0.33, 23.03], [-8.06, -6.38, 23.14], [-6.07, -9.56, 23.33], [-6.07, -3.86, 23.61], [-6.08, -1.43, 24.08], [-6.06, -7.29, 24.05], [-3.94, -0.06, 25.49], [-8.1, -5.85, 25.55], [-8.19, -9.5, 25.86], [-8.22, -3.61, 26.15], [-6.09, -6.78, 26.38], [-6.06, -1.19, 26.56], [-6.0, -9.99, 26.43], [-6.09, -4.25, 27.17], [-4.04, -4.4, 8.28], [-4.04, -10.51, 7.77], [-4.04, -2.02, 8.12], [-4.04, -8.29, 8.44], [-10.11, -11.42, 8.52], [-2.02, -5.68, 8.52], [-2.02, -3.04, 9.21], [-10.11, -9.17, 9.21], [-4.04, -1.85, 10.59], [-4.04, -7.81, 10.69], [-4.04, -11.3, 11.15], [-4.04, -5.5, 11.32], [-10.11, -8.7, 11.56], [-2.02, -2.91, 11.67], [-2.02, -0.47, 12.13], [-10.11, -6.42, 12.15], [-4.04, -10.98, 13.62], [-4.04, -5.02, 13.62], [-4.04, -8.52, 14.11], [-4.04, -2.74, 14.27], [-2.02, -5.93, 14.46], [-2.02, -0.14, 14.62], [-10.11, -9.6, 15.11], [-2.02, -3.65, 15.11], [-4.04, -8.23, 16.59], [-4.04, -2.28, 16.59], [-4.04, -5.78, 17.08], [-4.04, -11.91, 17.24], [-2.02, -3.18, 17.43], [-10.11, -9.31, 17.59], [-10.11, -6.86, 18.08], [-2.02, -0.9, 18.08], [-4.04, -5.49, 19.56], [-4.04, -11.44, 19.56], [-4.04, -3.04, 20.05], [-4.04, -9.16, 20.21], [-2.02, -0.44, 20.4], [-10.11, -6.57, 20.56], [-2.02, -4.12, 21.05], [-10.11, -10.07, 21.05], [-4.09, -2.78, 22.51], [-4.05, -8.66, 22.52], [-4.08, -0.33, 23.03], [-4.07, -6.38, 23.16], [-10.1, -9.6, 23.32], [-2.04, -3.74, 23.63], [-2.04, -1.27, 24.03], [-10.11, -7.25, 23.93], [-0.12, -0.13, 25.5], [-4.04, -5.88, 25.57], [-3.77, -9.61, 25.98], [-3.92, -3.64, 26.2], [-10.1, -7.07, 26.21], [-2.05, -1.01, 26.72], [-10.36, -10.87, 27.74], [-2.03, -4.87, 27.4], [-8.16, -0.83, 51.83], [-8.18, -10.71, 50.5], [-4.14, -10.89, 50.45], [-10.21, -10.79, 49.18], [-6.16, -10.85, 49.18], [-6.16, -0.9, 47.84], [-10.22, -8.84, 47.83], [-8.21, -0.87, 46.52], [-4.12, -8.86, 46.52], [-8.19, -10.83, 45.17], [-4.14, -10.82, 45.18], [-10.24, -10.81, 43.86], [-6.14, -10.84, 43.86], [-6.17, -0.9, 42.52], [-10.21, -8.84, 42.53], [-8.21, -0.89, 41.21], [-4.12, -8.85, 41.21], [-8.19, -10.83, 39.86], [-4.14, -10.82, 39.88], [-10.24, -10.81, 38.56], [-6.14, -10.84, 38.56], [-6.17, -0.9, 37.21], [-10.21, -8.84, 37.22], [-8.21, -0.89, 35.9], [-4.12, -8.85, 35.9], [-8.19, -10.83, 34.56], [-4.14, -10.82, 34.57], [-10.23, -10.8, 33.24], [-6.14, -10.82, 33.22], [-6.15, -0.93, 31.95], [-10.2, -8.83, 31.88], [-8.18, -0.89, 30.64], [-4.09, -8.79, 30.52], [-8.42, -10.85, 29.22], [-4.01, -10.86, 29.31], [-6.16, -11.07, 28.41], [-6.95, -0.83, 52.7], [-1.28, -0.83, 52.71], [-8.21, -11.89, 51.48], [-4.18, -9.72, 51.37], [-4.12, -4.8, 51.83], [-8.18, -2.77, 50.5], [-4.14, -2.94, 50.45], [-2.13, -2.85, 49.18], [-6.16, -2.91, 49.18], [-2.11, -4.87, 47.84], [-2.13, -0.89, 47.83], [-4.16, -4.84, 46.52], [-4.12, -0.92, 46.52], [-8.19, -2.88, 45.17], [-4.14, -2.88, 45.18], [-2.15, -2.87, 43.86], [-6.14, -2.9, 43.86], [-2.12, -4.87, 42.52], [-2.12, -0.9, 42.53], [-4.17, -4.86, 41.21], [-4.12, -0.91, 41.21], [-8.19, -2.88, 39.86], [-4.14, -2.88, 39.88], [-2.15, -2.87, 38.56], [-6.14, -2.9, 38.56], [-2.12, -4.87, 37.21], [-2.12, -0.9, 37.22], [-4.17, -4.86, 35.9], [-4.12, -0.91, 35.9], [-8.19, -2.88, 34.56], [-4.14, -2.88, 34.57], [-2.15, -2.85, 33.24], [-6.14, -2.92, 33.28], [-2.11, -4.88, 31.89], [-2.12, -0.88, 31.91], [-4.2, -4.86, 30.57], [-4.13, -0.91, 30.61], [-8.33, -2.84, 29.21], [-3.97, -2.88, 29.28], [-6.09, -3.02, 28.36], [-2.9, -4.8, 52.7], [-5.32, -4.8, 52.71], [-8.21, -3.94, 51.48], [-4.18, -1.78, 51.37], [-8.16, -8.77, 51.83], [-4.14, -6.74, 50.5], [-8.18, -6.92, 50.45], [-6.17, -6.82, 49.18], [-10.2, -6.88, 49.18], [-6.16, -8.84, 47.84], [-6.17, -4.87, 47.83], [-8.21, -8.82, 46.52], [-8.17, -4.89, 46.52], [-4.14, -6.86, 45.17], [-8.19, -6.85, 45.18], [-6.19, -6.84, 43.86], [-10.18, -6.87, 43.86], [-6.17, -8.84, 42.52], [-6.16, -4.87, 42.53], [-8.21, -8.83, 41.21], [-8.16, -4.88, 41.21], [-4.14, -6.86, 39.86], [-8.19, -6.85, 39.88], [-6.19, -6.84, 38.56], [-10.18, -6.87, 38.56], [-6.17, -8.84, 37.21], [-6.16, -4.87, 37.22], [-8.21, -8.83, 35.9], [-8.16, -4.88, 35.9], [-4.14, -6.86, 34.56], [-8.19, -6.85, 34.57], [-6.19, -6.85, 33.24], [-10.18, -6.88, 33.24], [-6.16, -8.82, 31.84], [-6.16, -4.87, 31.95], [-8.24, -8.77, 30.51], [-8.11, -4.86, 30.55], [-4.21, -6.8, 29.07], [-8.05, -6.8, 29.12], [-2.04, -5.71, 28.87], [-6.95, -8.77, 52.7], [-9.36, -8.77, 52.71], [-4.17, -7.91, 51.48], [-8.22, -5.75, 51.37]], "relaxed_positions_A": [[-8.08, -4.4, 8.28], [-8.09, -10.51, 7.77], [-8.09, -2.02, 8.12], [-8.09, -8.29, 8.44], [-6.07, -11.42, 8.52], [-6.06, -5.68, 8.52], [-6.06, -3.04, 9.21], [-6.06, -9.17, 9.21], [-8.08, -1.85, 10.59], [-8.09, -7.81, 10.69], [-8.08, -11.3, 11.15], [-8.09, -5.5, 11.32], [-6.07, -8.7, 11.56], [-6.06, -2.91, 11.67], [-6.06, -0.47, 12.13], [-6.06, -6.42, 12.15], [-8.09, -10.98, 13.62], [-8.09, -5.02, 13.62], [-8.09, -8.52, 14.11], [-8.09, -2.74, 14.27], [-6.06, -5.93, 14.46], [-6.06, -0.14, 14.62], [-6.06, -9.6, 15.11], [-6.06, -3.65, 15.11], [-8.09, -8.23, 16.59], [-8.09, -2.28, 16.59], [-8.09, -5.78, 17.08], [-8.09, -11.91, 17.24], [-6.06, -3.18, 17.43], [-6.06, -9.31, 17.59], [-6.06, -6.86, 18.08], [-6.06, -0.9, 18.08], [-8.09, -5.49, 19.56], [-8.09, -11.44, 19.56], [-8.09, -3.04, 20.05], [-8.09, -9.16, 20.21], [-6.06, -0.44, 20.4], [-6.06, -6.57, 20.56], [-6.06, -4.12, 21.05], [-6.06, -10.07, 21.05], [-8.06, -2.8, 22.53], [-8.08, -8.66, 22.49], [-8.1, -0.34, 23.02], [-8.06, -6.41, 23.19], [-6.05, -9.59, 23.36], [-6.07, -3.86, 23.59], [-6.07, -1.38, 24.02], [-6.05, -7.29, 24.04], [-4.0, -0.13, 25.49], [-8.08, -5.92, 25.59], [-8.07, -9.51, 25.84], [-8.18, -3.71, 26.21], [-6.08, -6.95, 26.41], [-6.07, -1.24, 26.46], [-6.0, -10.51, 26.46], [-6.1, -4.41, 27.34], [-4.04, -4.4, 8.28], [-4.04, -10.51, 7.77], [-4.04, -2.02, 8.12], [-4.04, -8.29, 8.44], [-10.11, -11.42, 8.52], [-2.02, -5.68, 8.52], [-2.02, -3.04, 9.21], [-10.11, -9.17, 9.21], [-4.04, -1.85, 10.59], [-4.04, -7.81, 10.69], [-4.04, -11.3, 11.15], [-4.04, -5.5, 11.32], [-10.11, -8.7, 11.56], [-2.02, -2.91, 11.67], [-2.02, -0.47, 12.13], [-10.11, -6.42, 12.15], [-4.04, -10.98, 13.62], [-4.04, -5.02, 13.62], [-4.04, -8.52, 14.11], [-4.04, -2.74, 14.27], [-2.02, -5.93, 14.46], [-2.02, -0.14, 14.62], [-10.11, -9.6, 15.11], [-2.02, -3.65, 15.11], [-4.04, -8.23, 16.59], [-4.04, -2.28, 16.59], [-4.04, -5.78, 17.08], [-4.04, -11.91, 17.24], [-2.02, -3.18, 17.43], [-10.11, -9.31, 17.59], [-10.11, -6.86, 18.08], [-2.02, -0.9, 18.08], [-4.04, -5.49, 19.56], [-4.04, -11.44, 19.56], [-4.04, -3.04, 20.05], [-4.04, -9.16, 20.21], [-2.02, -0.44, 20.4], [-10.11, -6.57, 20.56], [-2.02, -4.12, 21.05], [-10.11, -10.07, 21.05], [-4.08, -2.8, 22.53], [-4.03, -8.66, 22.49], [-4.04, -0.34, 23.0], [-4.06, -6.41, 23.19], [-10.09, -9.64, 23.34], [-2.03, -3.76, 23.64], [-2.03, -1.27, 24.13], [-10.1, -7.3, 23.97], [-0.07, -0.16, 25.59], [-4.05, -5.93, 25.6], [-3.92, -9.55, 25.88], [-3.98, -3.73, 26.28], [-10.1, -7.17, 26.24], [-2.08, -1.13, 26.74], [-10.52, -11.21, 27.82], [-2.03, -4.97, 27.45], [-8.23, -0.88, 51.92], [-8.25, -10.76, 50.58], [-4.21, -10.93, 50.53], [-10.27, -10.84, 49.26], [-6.22, -10.9, 49.26], [-6.22, -0.94, 47.92], [-10.28, -8.88, 47.91], [-8.27, -0.92, 46.61], [-4.19, -8.91, 46.6], [-8.25, -10.87, 45.25], [-4.21, -10.87, 45.27], [-10.3, -10.86, 43.95], [-6.2, -10.89, 43.95], [-6.23, -0.95, 42.6], [-10.27, -8.89, 42.61], [-8.28, -0.93, 41.29], [-4.18, -8.9, 41.29], [-8.25, -10.87, 39.95], [-4.21, -10.87, 39.96], [-10.3, -10.86, 38.64], [-6.2, -10.89, 38.64], [-6.23, -0.95, 37.29], [-10.27, -8.89, 37.31], [-8.28, -0.93, 35.99], [-4.18, -8.9, 35.99], [-8.25, -10.87, 34.64], [-4.21, -10.87, 34.65], [-10.29, -10.85, 33.31], [-6.2, -10.87, 33.31], [-6.23, -0.95, 31.97], [-10.27, -8.89, 31.95], [-8.29, -0.97, 30.66], [-4.17, -8.85, 30.59], [-8.58, -10.88, 29.2], [-4.13, -10.88, 29.3], [-6.32, -11.3, 28.65], [-7.01, -0.88, 52.78], [-1.34, -0.88, 52.8], [-8.27, -11.93, 51.56], [-4.24, -9.77, 51.45], [-4.18, -4.85, 51.92], [-8.25, -2.82, 50.58], [-4.21, -2.99, 50.53], [-2.19, -2.9, 49.26], [-6.22, -2.96, 49.26], [-2.18, -4.91, 47.92], [-2.19, -0.94, 47.91], [-4.23, -4.89, 46.61], [-4.19, -0.97, 46.6], [-8.25, -2.93, 45.25], [-4.21, -2.93, 45.27], [-2.21, -2.92, 43.95], [-6.2, -2.94, 43.95], [-2.19, -4.92, 42.6], [-2.19, -0.95, 42.61], [-4.24, -4.9, 41.29], [-4.18, -0.96, 41.29], [-8.25, -2.93, 39.95], [-4.21, -2.93, 39.96], [-2.21, -2.92, 38.64], [-6.2, -2.94, 38.64], [-2.19, -4.92, 37.29], [-2.19, -0.95, 37.31], [-4.24, -4.9, 35.99], [-4.18, -0.96, 35.99], [-8.25, -2.93, 34.64], [-4.21, -2.93, 34.65], [-2.21, -2.91, 33.33], [-6.21, -2.96, 33.32], [-2.2, -4.92, 31.99], [-2.19, -0.94, 31.99], [-4.26, -4.9, 30.65], [-4.17, -0.97, 30.65], [-8.41, -2.91, 29.22], [-3.94, -2.93, 29.32], [-6.12, -3.31, 28.63], [-2.97, -4.85, 52.78], [-5.38, -4.85, 52.8], [-8.27, -3.99, 51.56], [-4.24, -1.83, 51.45], [-8.23, -8.82, 51.92], [-4.21, -6.79, 50.58], [-8.25, -6.96, 50.53], [-6.23, -6.87, 49.26], [-10.27, -6.93, 49.26], [-6.22, -8.89, 47.92], [-6.24, -4.91, 47.91], [-8.27, -8.86, 46.61], [-8.23, -4.94, 46.6], [-4.21, -6.9, 45.25], [-8.25, -6.9, 45.27], [-6.26, -6.89, 43.95], [-10.24, -6.91, 43.95], [-6.23, -8.89, 42.6], [-6.23, -4.92, 42.61], [-8.28, -8.87, 41.29], [-8.22, -4.93, 41.29], [-4.21, -6.9, 39.95], [-8.25, -6.9, 39.96], [-6.26, -6.89, 38.64], [-10.24, -6.91, 38.64], [-6.23, -8.89, 37.29], [-6.23, -4.92, 37.31], [-8.28, -8.87, 35.99], [-8.22, -4.93, 35.99], [-4.21, -6.9, 34.64], [-8.25, -6.9, 34.65], [-6.26, -6.92, 33.32], [-10.25, -6.94, 33.31], [-6.23, -8.88, 31.91], [-6.24, -4.94, 32.01], [-8.29, -8.85, 30.59], [-8.22, -4.93, 30.61], [-4.23, -6.85, 29.13], [-8.03, -6.92, 29.16], [-2.02, -5.88, 28.87], [-7.01, -8.82, 52.78], [-9.43, -8.82, 52.8], [-4.23, -7.96, 51.56], [-8.28, -5.8, 51.45]], "largest_force_eV_per_A": 0.076}, "notes_on_the_results": {"warnings": ["Alone, the slab of Si₃Ge has states deep in its gap, as a face that isn't fully reconstructed does. Its bare levels, the dipole and the work may therefore be far from a real surface's, and so may the line-up where the crystals hardly bond.", "The joined cell has rearranged, moving an atom of Si in Si₃Ge by 1.3 Å, and another search could end elsewhere.", "Alone, the slab of Si₃Ge has rearranged, moving an atom of Si by 3.2 Å. Its bare levels are that slab's, and the work is measured against it."]}, "run_times": ["structure search with the learned potential PET-MAD and D3 (232 atoms): 622 s on 16 vCPUs (AMD EPYC).", "r²SCAN+rVV10 potentials and edges of a bulk crystal in our DFT code, 2 runs (4 to 8 atoms): 4 to 5 s each on 16 vCPUs (AMD EPYC).", "HSE06 band edges of a bulk crystal in our DFT code, 2 runs (4 to 8 atoms): 7 to 14 s each on 16 vCPUs (AMD EPYC, Intel Xeon).", "r²SCAN+rVV10 relaxation of a slab in our DFT code, 4 runs (112 to 232 atoms): 303 to 3,838 s each on 16 vCPUs (AMD EPYC, Intel Xeon).", "r²SCAN+rVV10 single point of a slab in our DFT code, 3 runs (112 to 232 atoms): 55 to 1,176 s each on 16 vCPUs (AMD EPYC, Intel Xeon)."]}